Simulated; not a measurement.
{"formula": "Fr2MgF4", "space_group": "I4/mmm", "property": "effective masses", "method": {"name": "r²SCAN without spin–orbit coupling or phonons, as the bare bands' conductivity masses, averaged over each edge's carriers at 300 K", "program": "The DFT code and BoltzTraP2 26.3.1", "known_error": "In our tests against HSE06 with spin–orbit coupling, r²SCAN's mean masses were 8% off for the electrons of 12 semiconductors and 13% off for the holes of nine, which were mostly too light."}, "notes": ["A carrier's mass is the harmonic mean over directions.", "The distance to the next band is the least at one k-point, among the states within 0.1 eV of the edge.", "Spin–orbit coupling on its heavy atoms can change the masses markedly.", "Values are capped at 50 mₑ. A heavier mass is only rough, and the interpolation's noise can make it far too light.", "Coordinates of k are in the reciprocal axes of the conventional cell.", "The remaining notes are on the crystal's structure and ground state.", "Rough estimates, from structures that learned potentials relaxed, put some other structures of this formula higher, and DFT didn't calculate them.", "Nearly all the compounds of Fr from which the hull is built are copies of like elements' compounds, so a missing competing phase is likelier than usual.", "The gap of a halide in r²SCAN is typically 25 to 35% too narrow, by our tests.", "With spin–orbit coupling a gap in r²SCAN is usually too narrow, so it needn't be nearer the real one than the gap without."], "structure": {"cell": {"a": 4.232, "c": 15.275}, "sites": [["Fr", "4e", 0, 0, 0.3502], ["Mg", "2a", 0, 0, 0], ["F", "4c", 0, 0.5, 0], ["F", "4e", 0, 0, 0.128]], "relaxed_in": "r²SCAN", "starting_structure": "a guess, made by putting other elements into another crystal's structure, with its cell estimated from like compounds, by learned potentials and a fit to DFT's volumes"}, "values": {"electron_mass_mₑ": 0.38, "electron_masses_by_direction_mₑ": {"in the ab plane": 0.39, "along c": 0.37}, "electron_density_of_states_mass_mₑ": 0.38, "effective_density_of_conduction_states_at_300_K_per_cm3": 5.8e+18, "conduction_bottom_at": "Γ", "distance_to_the_next_conduction_band_eV": 0.99, "hole_mass_mₑ": 2.9, "hole_masses_by_direction_mₑ": {"in the ab plane": 1.9, "along c": "over 50"}, "hole_density_of_states_mass_mₑ": 9.8, "effective_density_of_valence_states_at_300_K_per_cm3": 7.7e+20, "valence_top_at": "zone-boundary point k = (0.5, 0.5, 0)", "distance_to_the_next_valence_band_eV": 0.0}, "ground_state": {"method": "r²SCAN", "program": "dft", "energy_above_hull_meV_per_atom": 4, "magnetic_order": "none"}, "notes_on_the_results": {"notes": ["Holes, whose edge lies at the zone-boundary point k = (0.5, 0.5, 0): 1.94 mₑ in the ab plane and over 59 along c, with a harmonic mean of 2.87. Their density-of-states mass, with all bands and valleys, is 9.83 mₑ. At the edge's own wavevector, the next band lies 0.01 eV lower. Among the states within 0.1 eV of the edge, that vertical distance falls to zero."]}, "run_times": {"this_property": ["r²SCAN single point with band energies, 2 runs (7 atoms, 64 k-points): 13 s (bands at 48 k-points) and 15 s (bands at 70 k-points) on 4 vCPUs (Intel Xeon).", "r²SCAN single point with band energies, 4 runs (7 atoms, 64 k-points): from 6 s (bands at 320 k-points) to 11 s (bands at 251 k-points) on 16 vCPUs, summing to 31 s.", "BoltzTraP2, band interpolation and Boltzmann transport (7 atoms, 6 bands, 594 irreducible k-points): 21 s on 4 vCPUs (AMD EPYC).", "Together these used 12 vCPU-minutes."]}}